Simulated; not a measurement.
{"material": "C2/c BeP₂(11-1) on R-3m KLaO₂(0001)", "family": "junctions of semiconductors and insulators", "design": {"substrate": "KLaO2", "film": "BeP2", "fit": 1}, "method": "One abrupt interface between two stoichiometric slabs in vacuum, at 0 K, with the film strained to the substrate. Indices are on the axes of each space group's standard setting. Each crystal was relaxed beforehand in r²SCAN+rVV10 in VASP. The learned potential PET-MAD ranked its faces and endings, and with D3 chose the arrangement, and but for magnetic metals and some other magnets set the film's thinning and inner displacements and each slab's far face, which DFT holds as they are. r²SCAN+rVV10 in our DFT code (PAW, 480 eV, dipole correction) relaxed up to 6 Å on each side of the interface, and the same atoms of each slab alone, for up to three pairs of endings. The values are those of the pair with the highest work of separation less the cost of its two cuts, which is the potential's less what the bare slabs gain in DFT. Band edges are those of the unstrained bulk crystals in HSE06, plus any spin–orbit shift from r²SCAN in VASP, lined up by the atoms' potentials in each slab's middle, and followed to the interface along any field there.", "check_against_measurements": {"summary": "The valence offsets were compared with published measurements on 103 pairs, whatever face was measured, and the conduction offsets on 40, many of them derived from measured gaps. They were 0.91 and 0.93 eV off (root mean square). Half of the valence offsets were within 0.38 eV, but 19 missed by over 1 eV, and the worst by 3.9 eV. Sorted afterwards, those with a face that is said to be made neutral by a partly filled plane, or with a warning of a field, did no better than predicting no change, and those with a gap of over 6 eV were about 1.2 eV off. The work and the dipole are unchecked. About a fifth of the library was added after this comparison: most of its magnets, ordered alloys and semimetals, every crystal of over 24 atoms, and those with Pr, Nd or a noble gas.", "properties": {"valence offset": {"bar": "missed, with a mean error in a change of 0.92 eV, against a bar of 0.35 and 1.76 for predicting no change", "least_change_taken_as_resolved": "0.95 eV"}, "conduction offset": {"bar": "missed, with a mean error in a change of 0.70 eV, against a bar of 0.35 and 1.42 for predicting no change", "least_change_taken_as_resolved": "0.95 eV"}}}, "known_limit": "Our DFT code often warns that a k-mesh, which is shifted off Γ, lacks the crystal's symmetry. For 107 bulk crystals with that warning, the HSE06 gaps were within 0.1 eV of VASP's. Its effect on the slabs is untested.", "warnings": ["Nothing tests how far the two crystals would react in time, or whether this interface could be grown. Other faces, endings or oxygen contents can give very different values."], "caution": "Some of these results are doubtful; see the notes after them.", "substrate": {"formula": "KLaO2", "space_group": "R-3m", "lattice_lengths_A": [3.703, 3.703, 18.497], "face": "(0001)", "cells_in_the_ending": 2, "outer_planes_before_relaxing": "K, O₂ at 1.9 Å", "on_the_relaxed_bare_face": "each element's outermost atom lies at a depth of 0.0 Å for K, 1.5 Å for O and 2.7 Å for La", "hse06_gap_eV": 5.13, "r2scan_rvv10_gap_without_spin_orbit_coupling_eV": 4.18, "spin_orbit_coupling_included": true, "bare_ionisation_energy_eV": 2.53, "bare_electron_affinity_eV": -2.6}, "film": {"formula": "BeP2", "space_group": "C2/c", "lattice_lengths_A": [10.013, 10.014, 7.905], "face": "(11-1)", "cells_in_the_ending": 1, "outer_planes_before_relaxing": "Be₃P₃, BeP₅ at 0.8 Å, BeP₅ at 2.9 Å", "on_the_relaxed_bare_face": "each element's outermost atom lies at a depth of 0.0 Å for P and 0.6 Å for Be", "note": "The lattice lengths are the unstrained crystal's, and the bare levels the strained film's.", "hse06_gap_eV": 1.55, "r2scan_rvv10_gap_without_spin_orbit_coupling_eV": 1.04, "spin_orbit_coupling_included": false, "bare_ionisation_energy_eV": 5.72, "bare_electron_affinity_eV": 4.17}, "fit": "1 cell of BeP₂(11-1) on 6 of KLaO₂(0001), with [1-10] along [1-210], in 71.3 Å² and 168 atoms; the film is strained by +4.7% and +4.6% in the plane and −1.6% along its normal", "values": {"valence_offset_eV": -0.67, "conduction_offset_eV": -4.25, "work_of_separation_J_per_m2": 0.31, "shortest_distance_across_A": 3.4, "interface_dipole_eV": 2.52, "alignment": "staggered (type II), with the lower conduction edge in BeP₂ and the higher valence edge in KLaO₂"}, "standard_errors": {}, "definitions": {"valence_offset_eV": "The film's valence edge less the substrate's.", "conduction_offset_eV": "The film's conduction edge less the substrate's.", "work_of_separation_J_per_m2": "The energy to part the interface into two relaxed slabs, with the film still strained.", "shortest_distance_across_A": "The shortest distance between an atom of the substrate and one of the film.", "interface_dipole_eV": "How far joining raises the film's levels against the substrate's, from where a common vacuum level puts them."}, "search": ["the learned potential PET-MAD, with D3's dispersion, relaxed 32 placings, and has a work of separation of 0.68 J/m² for this one", "KLaO₂(0001) is made neutral by a partly filled outer plane, and ends, before relaxing and in 2 cells of its face, in K, O₂ at 1.9 Å", "BeP₂ ends, before relaxing and in one cell of its face, in Be₃P₃, BeP₅ at 0.8 Å, BeP₅ at 2.9 Å"], "other_endings": [], "bonding": "shortest distance across 3.40 Å (P–K, the film's atom first); contacts within 1.17 times their covalent radii and 0.7 Å of both atoms' shortest: P–K 7.0 per nm² at 3.40–3.49 Å", "structure": {"cell_A": [[-7.407, 0.0, 0.0], [-1.852, -9.621, 0.0], [0.0, 0.0, 56.0]], "symbols": "K O O La La O O K K O O La La O O K K O O La La O O K K O O La La O O K K O O La La O O K K O O La La O O K K O O La La O O K K O O La La O O K K O O La La O O K P Be P P Be Be P P P P P Be Be P P P P P Be Be P P Be P P Be P P Be Be P P P P P Be Be P P P P P Be Be P P Be P P Be P P Be Be P P P P P Be Be P P P P P Be Be P P Be P P Be P P Be Be P P P P P Be Be P P P P P Be Be P P Be P", "substrate_atoms": 72, "positions_from_the_learned_potential_A": [[-7.57, -6.51, 7.16], [-1.79, -7.45, 8.91], [-7.52, -4.34, 8.72], [-5.55, -5.34, 9.86], [-1.87, -5.35, 10.1], [-7.36, -6.39, 11.23], [-3.76, -6.45, 11.15], [-7.41, -4.28, 13.06], [-1.85, -7.48, 13.06], [-1.85, -5.35, 14.94], [-5.55, -5.35, 14.94], [-3.7, -6.41, 16.14], [-7.41, -6.41, 16.14], [-7.41, -4.28, 17.34], [-1.85, -7.48, 17.34], [-5.55, -5.35, 19.23], [-1.85, -5.35, 19.23], [-7.44, -6.43, 20.97], [-5.49, -3.17, 21.06], [-1.86, -7.49, 22.38], [-7.39, -4.28, 22.17], [-5.61, -5.38, 23.29], [-1.75, -5.28, 23.46], [-7.31, -6.42, 25.21], [-3.87, -0.1, 7.16], [-5.5, -1.03, 8.91], [-5.67, -7.55, 8.72], [-3.7, -8.55, 9.86], [-7.42, -8.56, 10.1], [-5.51, -9.6, 11.23], [-0.06, -0.04, 11.15], [-5.55, -7.48, 13.06], [-5.55, -1.07, 13.06], [-7.41, -8.55, 14.94], [-3.7, -8.55, 14.94], [-7.41, -0.0, 16.14], [-3.7, -0.0, 16.14], [-5.55, -7.48, 17.34], [-5.55, -1.07, 17.34], [-3.7, -8.55, 19.23], [-7.41, -8.55, 19.23], [-3.73, -0.02, 20.98], [-3.64, -6.38, 21.05], [-5.56, -1.08, 22.41], [-5.55, -7.48, 22.16], [-3.75, -8.58, 23.27], [-7.3, -8.5, 23.45], [-5.31, -9.46, 25.2], [-2.02, -3.3, 7.16], [-3.65, -4.24, 8.91], [-1.96, -1.13, 8.72], [-7.4, -2.13, 9.86], [-3.72, -2.14, 10.1], [-1.81, -3.18, 11.23], [-5.62, -3.24, 11.15], [-1.85, -1.07, 13.06], [-3.7, -4.28, 13.06], [-3.7, -2.14, 14.94], [-7.41, -2.14, 14.94], [-5.55, -3.21, 16.14], [-1.85, -3.21, 16.14], [-1.85, -1.07, 17.34], [-3.7, -4.28, 17.34], [-7.41, -2.14, 19.23], [-3.7, -2.14, 19.23], [-1.88, -3.23, 20.97], [-9.2, -9.59, 21.06], [-3.71, -4.28, 22.38], [-1.84, -1.07, 22.16], [-7.46, -2.18, 23.3], [-3.59, -2.08, 23.47], [-1.7, -3.11, 25.17], [-7.33, -6.35, 48.82], [-5.45, -3.23, 48.28], [-3.58, -6.32, 48.82], [-1.73, -3.1, 48.84], [-5.43, -9.5, 48.18], [-9.17, -9.48, 48.17], [-3.55, -2.09, 48.01], [-7.34, -2.06, 48.0], [-7.29, -8.42, 47.98], [-5.46, -5.37, 48.06], [-3.61, -8.38, 47.98], [-1.74, -5.22, 48.03], [-5.46, -5.3, 45.89], [-3.58, -2.12, 45.78], [-1.75, -5.26, 45.88], [-7.34, -2.07, 45.76], [-7.31, -8.51, 45.74], [-3.61, -8.49, 45.73], [-5.43, -1.1, 45.16], [-1.79, -1.07, 45.12], [-5.47, -7.38, 45.12], [-3.61, -4.26, 45.11], [-1.75, -7.32, 45.09], [-7.3, -4.23, 45.1], [-5.48, -1.03, 42.98], [-5.47, -7.52, 42.98], [-1.74, -1.02, 42.95], [-1.75, -7.47, 42.94], [-3.58, -4.19, 42.93], [-7.34, -4.15, 42.9], [-3.63, -6.37, 42.32], [-7.3, -6.35, 42.3], [-5.44, -3.19, 42.28], [-5.47, -9.6, 42.28], [-1.79, -3.16, 42.25], [-9.16, -9.56, 42.22], [-5.47, -9.59, 40.16], [-3.59, -6.37, 40.12], [-9.16, -9.55, 40.1], [-7.35, -6.34, 40.1], [-5.48, -3.18, 40.08], [-1.75, -3.16, 40.06], [-5.44, -5.38, 39.48], [-1.79, -5.34, 39.45], [-3.63, -2.05, 39.43], [-3.63, -8.51, 39.42], [-7.31, -2.01, 39.4], [-7.3, -8.5, 39.4], [-5.48, -5.32, 37.3], [-3.62, -2.19, 37.3], [-1.74, -5.3, 37.27], [-7.31, -2.14, 37.26], [-3.59, -8.48, 37.24], [-7.35, -8.44, 37.22], [-1.78, -1.03, 36.63], [-5.45, -1.01, 36.61], [-5.44, -7.47, 36.6], [-3.62, -4.27, 36.59], [-1.79, -7.44, 36.57], [-7.31, -4.22, 36.53], [-3.62, -4.26, 34.48], [-1.74, -1.04, 34.44], [-7.31, -4.21, 34.42], [-5.5, -1.01, 34.41], [-5.49, -7.46, 34.4], [-1.76, -7.44, 34.38], [-3.59, -0.05, 33.79], [-9.2, -9.62, 33.76], [-3.63, -6.34, 33.75], [-1.78, -3.18, 33.74], [-7.31, -6.29, 33.71], [-5.45, -3.16, 33.72], [-5.49, -9.58, 31.6], [-3.63, -6.49, 31.61], [-9.17, -9.55, 31.58], [-7.32, -6.44, 31.57], [-1.74, -3.12, 31.57], [-5.51, -3.09, 31.54], [-1.77, -5.32, 30.96], [-5.47, -5.31, 30.96], [-3.6, -2.12, 30.95], [-3.63, -8.56, 30.83], [-7.36, -2.07, 30.92], [-7.33, -8.52, 30.8], [-3.63, -8.58, 28.7], [-1.78, -5.4, 28.71], [-7.34, -8.45, 28.63], [-5.5, -5.36, 28.73], [-3.63, -2.14, 28.72], [-7.36, -2.11, 28.7], [-3.63, -4.33, 28.57], [-7.37, -4.31, 28.59], [-1.8, -1.09, 27.9], [-1.82, -7.47, 27.86], [-5.49, -0.95, 28.44], [-5.46, -7.45, 27.9]], "relaxed_positions_A": [[-7.57, -6.51, 7.16], [-1.79, -7.45, 8.91], [-7.52, -4.34, 8.72], [-5.55, -5.34, 9.86], [-1.87, -5.35, 10.1], [-7.36, -6.39, 11.23], [-3.76, -6.45, 11.15], [-7.41, -4.28, 13.06], [-1.85, -7.48, 13.06], [-1.85, -5.35, 14.94], [-5.55, -5.35, 14.94], [-3.7, -6.41, 16.14], [-7.41, -6.41, 16.14], [-7.41, -4.28, 17.34], [-1.85, -7.48, 17.34], [-5.55, -5.35, 19.23], [-1.85, -5.35, 19.23], [-7.45, -6.44, 21.03], [-5.49, -3.17, 21.14], [-1.86, -7.49, 22.43], [-7.4, -4.28, 22.18], [-5.63, -5.4, 23.35], [-1.73, -5.27, 23.54], [-7.27, -6.39, 25.17], [-3.87, -0.1, 7.16], [-5.5, -1.03, 8.91], [-5.67, -7.55, 8.72], [-3.7, -8.55, 9.86], [-7.42, -8.56, 10.1], [-5.51, -9.6, 11.23], [-0.06, -0.04, 11.15], [-5.55, -7.48, 13.06], [-5.55, -1.07, 13.06], [-7.41, -8.55, 14.94], [-3.7, -8.55, 14.94], [-7.41, 0.0, 16.14], [-3.7, 0.0, 16.14], [-5.55, -7.48, 17.34], [-5.55, -1.07, 17.34], [-3.7, -8.55, 19.23], [-7.41, -8.55, 19.23], [-3.75, -0.03, 21.04], [-3.63, -6.37, 21.13], [-5.56, -1.08, 22.45], [-5.55, -7.48, 22.17], [-3.77, -8.59, 23.32], [-7.28, -8.49, 23.53], [-5.31, -9.47, 25.17], [-2.02, -3.3, 7.16], [-3.65, -4.24, 8.91], [-1.96, -1.13, 8.72], [-7.4, -2.13, 9.86], [-3.72, -2.14, 10.1], [-1.81, -3.18, 11.23], [-5.62, -3.24, 11.15], [-1.85, -1.07, 13.06], [-3.7, -4.28, 13.06], [-3.7, -2.14, 14.94], [-7.41, -2.14, 14.94], [-5.55, -3.21, 16.14], [-1.85, -3.21, 16.14], [-1.85, -1.07, 17.34], [-3.7, -4.28, 17.34], [-7.41, -2.14, 19.23], [-3.7, -2.14, 19.23], [-1.9, -3.24, 21.04], [-9.19, -9.59, 21.14], [-3.71, -4.29, 22.44], [-1.84, -1.07, 22.17], [-7.48, -2.19, 23.36], [-3.57, -2.07, 23.55], [-1.69, -3.11, 25.16], [-7.34, -6.36, 48.81], [-5.46, -3.24, 48.28], [-3.59, -6.33, 48.81], [-1.75, -3.11, 48.84], [-5.45, -9.51, 48.18], [-9.18, -9.48, 48.16], [-3.57, -2.09, 48.01], [-7.35, -2.07, 47.99], [-7.3, -8.42, 47.98], [-5.47, -5.37, 48.06], [-3.63, -8.39, 47.98], [-1.76, -5.22, 48.03], [-5.48, -5.31, 45.89], [-3.59, -2.13, 45.78], [-1.76, -5.27, 45.87], [-7.35, -2.08, 45.76], [-7.33, -8.52, 45.74], [-3.62, -8.5, 45.73], [-5.44, -1.11, 45.16], [-1.8, -1.07, 45.12], [-5.48, -7.38, 45.11], [-3.63, -4.26, 45.11], [-1.77, -7.33, 45.08], [-7.32, -4.23, 45.09], [-5.5, -1.04, 42.98], [-5.49, -7.53, 42.98], [-1.76, -1.02, 42.95], [-1.76, -7.48, 42.94], [-3.6, -4.2, 42.92], [-7.36, -4.16, 42.9], [-3.64, -6.38, 42.31], [-7.31, -6.36, 42.29], [-5.45, -3.19, 42.28], [-5.49, -9.61, 42.27], [-1.8, -3.16, 42.25], [-9.18, -9.57, 42.21], [-5.48, -9.6, 40.16], [-3.6, -6.38, 40.12], [-9.18, -9.55, 40.1], [-7.36, -6.35, 40.09], [-5.5, -3.19, 40.08], [-1.77, -3.16, 40.06], [-5.46, -5.39, 39.47], [-1.81, -5.34, 39.44], [-3.64, -2.06, 39.43], [-3.65, -8.52, 39.42], [-7.33, -2.01, 39.39], [-7.31, -8.5, 39.4], [-5.5, -5.32, 37.29], [-3.64, -2.19, 37.29], [-1.76, -5.31, 37.26], [-7.32, -2.14, 37.26], [-3.6, -8.48, 37.24], [-7.36, -8.44, 37.22], [-1.79, -1.04, 36.63], [-5.46, -1.02, 36.61], [-5.45, -7.48, 36.59], [-3.64, -4.27, 36.59], [-1.8, -7.45, 36.57], [-7.33, -4.23, 36.53], [-3.63, -4.26, 34.47], [-1.75, -1.04, 34.44], [-7.33, -4.22, 34.42], [-5.51, -1.01, 34.41], [-5.5, -7.47, 34.39], [-1.77, -7.45, 34.37], [-3.61, -0.05, 33.79], [-9.22, -9.63, 33.76], [-3.65, -6.34, 33.75], [-1.8, -3.18, 33.73], [-7.33, -6.3, 33.71], [-5.46, -3.17, 33.71], [-5.5, -9.57, 31.6], [-3.64, -6.48, 31.61], [-9.18, -9.55, 31.58], [-7.33, -6.43, 31.57], [-1.76, -3.11, 31.57], [-5.52, -3.09, 31.55], [-1.8, -5.29, 30.94], [-5.48, -5.29, 30.96], [-3.62, -2.12, 30.94], [-3.64, -8.54, 30.83], [-7.36, -2.08, 30.93], [-7.33, -8.49, 30.8], [-3.63, -8.6, 28.7], [-1.78, -5.42, 28.7], [-7.34, -8.47, 28.64], [-5.5, -5.38, 28.72], [-3.61, -2.13, 28.71], [-7.36, -2.11, 28.7], [-3.63, -4.32, 28.54], [-7.35, -4.3, 28.57], [-1.79, -1.07, 27.9], [-1.81, -7.48, 27.86], [-5.48, -0.97, 28.41], [-5.46, -7.46, 27.9]], "largest_force_eV_per_A": 0.013}, "notes_on_the_results": {"warnings": ["Alone, the slab of KLaO₂ has states deep in its gap, as a face that isn't fully reconstructed does. Its bare levels, the dipole and the work may therefore be far from a real surface's, and so may the line-up where the crystals hardly bond.", "In the slab of BeP₂, the elements' potentials have shifted from the bulk's by amounts that differ by 0.36 eV, and their mean places its edges."]}, "run_times": ["structure search with the learned potential PET-MAD and D3 (168 atoms): 425 s on 16 vCPUs (AMD EPYC).", "r²SCAN+rVV10 potentials and edges of a bulk crystal in our DFT code, 2 runs (4 to 24 atoms): 4 to 6 s each on 16 vCPUs (AMD EPYC).", "HSE06 band edges of a bulk crystal in our DFT code, 2 runs (4 to 24 atoms): 6 to 12 s each on 16 vCPUs (AMD EPYC).", "r²SCAN+rVV10 relaxation of a slab in our DFT code, 3 runs (72 to 168 atoms): 62 to 563 s each on 16 vCPUs (AMD EPYC, Intel Xeon).", "r²SCAN+rVV10 single point of a slab in our DFT code, 3 runs (72 to 168 atoms): 29 to 301 s each on 16 vCPUs (AMD EPYC, Intel Xeon)."]}